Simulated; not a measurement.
{"series": "Core-level shifts of Zn in α-Al₂O₃", "what_changes": "its site, its partner and the charge", "about": "These values are gathered from the members' own records, and the series may have further members that aren't given here. A pair of members is compared in the methods that have both. The methods disagree on it if two put it in opposite orders, each by more than any stated margin, and it's otherwise too close to tell if one is within that margin. Signs are counted likewise. A percentage is null where the mean size is within the margin. Agreement between methods doesn't show that they're right.", "quantities": [{"quantity": "its Zn 2p shift, against the line of Zn_Al(-1) in the same crystal, in eV", "methods_and_checks": ["Each is a ΔSCF shift in VASP, with a whole core hole, on r²SCAN's structure in a cell of 190 sites, and is positive for a higher binding energy. A small v is a vacancy. This method missed its lab check: r²SCAN's shifts of hosts' atoms were a mean 56% off those measured for the same bonds at surfaces, at interfaces and in films, mostly too large at charged defects and too small at neutral ones, and its shifts of guests were 89% off. That of Si–H in silicon had the wrong sign, and no metal's line was checked."], "members": [{"member": "C_Al–Zn_Al(0)", "note": "The Zn has 6 O at 1.91 to 2.19 Å.", "r²SCAN": 0.8, "HSE06": 0.8, "PBEsol": 0.76}, {"member": "C_O–Zn_Al(+1)", "note": "The Zn has 5 O at 1.86 to 2.32 Å and 1 C at 2.01 Å.", "r²SCAN": 1.25, "HSE06": 1.23, "PBEsol": 1.21}, {"member": "Cl_O–Zn_Al(0)", "note": "The Zn has 5 O at 1.86 to 2.41 Å and 1 Cl at 2.35 Å.", "r²SCAN": 0.88, "HSE06": 0.86, "PBEsol": 0.84}, {"member": "F_O–Zn_Al(-2)", "note": "The Zn has 3 O at 1.98 to 2.53 Å and 1 F at 2.17 Å.", "r²SCAN": -0.44, "HSE06": -0.5, "PBEsol": -0.47}, {"member": "F_O–Zn_Al(0)", "note": "The Zn has 5 O at 1.89 to 2.22 Å and 1 F at 2.36 Å.", "r²SCAN": 0.75, "HSE06": 0.75, "PBEsol": 0.73}, {"member": "Ga_Al–Zn_Al(-1)", "note": "The Zn has 6 O at 1.94 to 2.19 Å.", "r²SCAN": 0.0, "HSE06": 0.01, "PBEsol": 0.0}, {"member": "Ge_Al–Zn_Al(0)", "note": "The Zn has 6 O at 1.91 to 2.26 Å.", "r²SCAN": 0.63, "HSE06": 0.63, "PBEsol": 0.6}, {"member": "Hf_Al–Zn_Al(0)", "note": "The Zn has 6 O at 1.90 to 2.31 Å.", "r²SCAN": 0.74, "HSE06": 0.73, "PBEsol": 0.71}, {"member": "La_Al–Zn_Al(-1)", "note": "The Zn has 6 O at 1.91 to 2.27 Å.", "r²SCAN": 0.13, "HSE06": 0.13, "PBEsol": 0.12}, {"member": "Si_Al–Zn_Al(0)", "note": "The Zn has 6 O at 1.91 to 2.25 Å.", "r²SCAN": 0.61, "HSE06": 0.6, "PBEsol": 0.59}, {"member": "Y_Al–Zn_Al(-1)", "note": "The Zn has 6 O at 1.91 to 2.24 Å.", "r²SCAN": 0.13, "HSE06": 0.13, "PBEsol": 0.12}, {"member": "Zn_Al–Cu_i(0)", "note": "The Zn has 6 O at 1.89 to 2.33 Å.", "r²SCAN": 0.83, "HSE06": 0.82, "PBEsol": 0.79}, {"member": "Zn_Al–H_i(0)", "note": "The Zn has 6 O at 1.85 to 2.40 Å.", "r²SCAN": 0.9, "HSE06": 0.89, "PBEsol": 0.87}, {"member": "Zn_Al–Zr_Al(0)", "note": "The Zn has 6 O at 1.91 to 2.30 Å.", "r²SCAN": 0.71, "HSE06": 0.71, "PBEsol": 0.68}, {"member": "Zn_Al–v_O(+1)", "note": "The Zn has 5 O at 1.91 to 2.10 Å.", "r²SCAN": 1.53, "HSE06": 1.55, "PBEsol": 1.46}, {"member": "Zn_Al–v_O(-1)", "note": "The Zn has 4 O at 2.03 to 2.35 Å and 2 Al at 2.58 to 2.61 Å.", "r²SCAN": 0.34, "HSE06": 0.28, "PBEsol": 0.29}], "agreement": {"margin": 0.1, "all methods": {"on_each_member's_sign": {"agree": 15, "disagree": 0, "too_close_to_tell": 1}, "on_each_pair's_order": {"agree": 101, "disagree": 0, "too_close_to_tell": 19}}, "HSE06 against r²SCAN": {"on_each_member's_sign": {"agree": 15, "disagree": 0, "too_close_to_tell": 1}, "on_each_pair's_order": {"agree": 101, "disagree": 0, "too_close_to_tell": 19}, "mean_difference": -0.0106, "mean_absolute_difference_as_percent_of_the_mean_size": 2.2, "mean_absolute_difference_in_changes_between_members_as_percent_of_their_mean_size": 4.1}, "PBEsol against r²SCAN": {"on_each_member's_sign": {"agree": 15, "disagree": 0, "too_close_to_tell": 1}, "on_each_pair's_order": {"agree": 102, "disagree": 0, "too_close_to_tell": 18}, "mean_difference": -0.0306, "mean_absolute_difference_as_percent_of_the_mean_size": 4.6, "mean_absolute_difference_in_changes_between_members_as_percent_of_their_mean_size": 3.5}}}]}